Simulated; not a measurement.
{"property": "how strain changes a point defect's energies", "host": "bixbyite Y2O3", "formula": "Y2O3", "defect": "a vacancy of Y", "symbol": "v_Y", "method": "Plane-wave PAW DFT, in a supercell of 160 sites with one k-point away from Γ, Gaussian smearing of 0.01 eV and no symmetry, at 0 K and without vibrations, dispersion or spin–orbit coupling. Each charge starts from its own lowest site, structure and spin, which a search of many sites, rebonded shapes and random moves had found in r²SCAN and HSE06, without strain and with an older build. HSE06 relaxed the atoms to 0.005 eV/Å without strain, and to 0.01 at each strain of the series. DD-r²SCAN and r²SCAN each moved the atoms again, without strain. Each method has its own lattice and elastic constants, and its cutoff's middle is 510 eV in HSE06, 570 eV in DD-r²SCAN and 570 eV in r²SCAN. DD-r²SCAN is a dielectric-dependent global hybrid on r²SCAN, whose 26.7% of exact exchange is the inverse of r²SCAN's optical permittivity. Each relaxed cell was searched for lower electronic states, with an open shell's net spin held. A strained one starts from the unstrained structure and magnetic order, so another form may come lower under strain. Dipoles come from the stress less the perfect supercell's, averaged over the defect's own symmetry. Charged formation energies have Kumagai and Oba's correction, with r²SCAN's static permittivity and its slope in the strain. Their dipoles take the band edge's own slope, in place of the program's estimated offset.", "known_error": "Against measurements, and as a share of their mean size, HSE06 missed the volumes of 12 dopants in Si, Ge, GaAs and diamond by 20% on average, the pressure shifts of 16 levels in Si, Ge, GaAs and InP by 19%, and the traceless dipoles of 6 defects in Si and diamond by 26%, with every clear sign right. Most of those levels' shifts are largely the band's own. No other host was checked, and so no oxide or nitride.", "definitions": "Strain and stress are positive in tension. The conventional cell's a lies along x and its b in the plane of x and y, and tensors are listed as xx, yy, zz, yz, xz and xy. The elastic dipole is minus the formation energy's slope in the strain, with the atoms' chemical potentials fixed. The relaxation volume is that energy's slope in the pressure, where 1 Å³ is 6.24 meV/GPa. It's the crystal's change of volume at a fixed number of sites. An atom's listed neighbours are only its nearest, and may leave out bonds that are over about a tenth longer. So these volumes and the series leave out the new site that a vacancy's atom may take elsewhere, which its formation volume and enthalpy would include. A charged defect's values depend on where its electrons go, and have the Fermi level tied to the valence band's top unless they name the conduction band. Where a strain splits either edge, dipoles and slopes take its mean, while the series takes the highest valence state and the lowest conduction one. Under biaxial strain the crystal is a film on the named plane with a free face, and under uniaxial stress a bar along the named direction with free sides, both by linear elasticity. Slopes are for the printed orientation under each equivalent plane or direction. The series takes at each sign the one that lowers the energy most, as if the defect could turn. Each charge is oriented and turned by itself, so the difference of two charges' printed slopes needn't be a level's. The values hold only for the printed form and its copies under the host's symmetry. Any form on an unlike site or along an unlike bond wasn't strained, though it can lie close in energy and have slopes of the other sign.", "notes": ["By the search it can also take the charge +1 and +2, at which it wasn't strained.", "All the methods share a supercell and k-point that needn't have the host's symmetry. Where an unpaired electron has nearly equal orbitals to choose from, that can pick one or turn the dipole."], "host_crystal": {"space_group": "Ia-3", "a_b_c_Å": {"HSE06": [10.587, 10.587, 10.587], "DD-r²SCAN": [10.566, 10.566, 10.566], "r²SCAN": [10.609, 10.609, 10.609]}, "volume_per_atom_Å3": {"HSE06": 14.83, "DD-r²SCAN": 14.75, "r²SCAN": 14.93}, "bulk_modulus_GPa": {"HSE06": 149, "DD-r²SCAN": 156, "r²SCAN": 149}, "elastic_constants_in_HSE06_GPa": {"C11": 226, "C12": 110, "C44": 76}, "band_gap_eV": {"HSE06": 5.69, "DD-r²SCAN": 6.87, "r²SCAN": 4.67}, "gap_under_pressure_meV_per_GPa": {"HSE06": 28.9, "DD-r²SCAN": 29.2, "r²SCAN": 27.2}, "dipole_to_add_per_unit_charge_for_the_conduction_band_in_HSE06_eV": [4.3, 4.3, 4.3, 0.0, 0.0, 0.0]}, "states": [{"charge": 0, "net_spin_μB": 1, "structure_in_HSE06": {"point_group_within_0.04_Å": "2", "in_words": "A site of Y, which in the perfect crystal has 6 neighbours at a mean 2.28 Å, is empty, with 2 O at 2.01 Å and 4 O at 2.56 to 2.61 Å from its middle. The host's other largest moves are O by 0.95 Å, O by 0.95 Å, O by 0.36 Å and O by 0.36 Å. The largest moments, in μB, are 0.46 on O and 0.46 on O.", "nearest_atoms_Å": ["O 1.90 0.49 -0.43", "O 1.90 -0.49 0.43", "O -1.32 1.41 -1.67", "O -1.32 -1.41 1.67", "O -0.99 1.87 1.53", "O -0.99 -1.87 -1.53"]}, "elastic_dipole_eV": {"HSE06": [7.6, 2.5, 4.1, 6.5, 0.0, 0.0], "DD-r²SCAN": [7.4, 2.1, 3.8, 6.8, 0.0, 0.0], "r²SCAN": [6.9, 1.9, 3.5, 6.7, 0.0, 0.0]}, "relaxation_volume_Å3": {"HSE06": 5.1, "DD-r²SCAN": 4.5, "r²SCAN": 4.4}, "slopes_of_the_formation_energy": {"meV_per_%_of_biaxial_strain": {"(0 0 1)": {"HSE06": -61, "DD-r²SCAN": -57, "r²SCAN": -53}, "(0 1 0)": {"HSE06": -93, "DD-r²SCAN": -91, "r²SCAN": -85}, "(1 0 0)": {"HSE06": 9, "DD-r²SCAN": 15, "r²SCAN": 16}}, "meV_per_%_of_strain_under_uniaxial_stress": {"[1 1 0], [1 -1 0]": {"HSE06": -24, "DD-r²SCAN": -23, "r²SCAN": -21}, "[1 0 -1], [1 0 1]": {"HSE06": -38, "DD-r²SCAN": -37, "r²SCAN": -34}, "[0 1 -1]": {"HSE06": 81, "DD-r²SCAN": 88, "r²SCAN": 87}, "[0 1 1]": {"HSE06": -74, "DD-r²SCAN": -75, "r²SCAN": -74}}}}, {"charge": -3, "net_spin_μB": 0, "structure_in_HSE06": {"point_group_within_0.1_Å": "-3", "in_words": "A site of Y, which in the perfect crystal has 6 neighbours at a mean 2.28 Å, is empty, with 6 O at 2.63 Å from its middle. The host's other largest moves are O by 0.36 Å, O by 0.36 Å, O by 0.36 Å and O by 0.36 Å.", "nearest_atoms_Å": ["O -1.72 -1.27 -1.54", "O 1.27 1.54 -1.72", "O 1.72 1.27 1.54", "O -1.54 1.72 1.27", "O 1.54 -1.72 -1.27", "O -1.27 -1.54 1.72"]}, "elastic_dipole_eV": {"HSE06": [13.3, 13.3, 13.3, -3.6, 3.6, -3.6], "DD-r²SCAN": [13.5, 13.5, 13.5, -3.9, 3.9, -3.9], "r²SCAN": [12.6, 12.6, 12.6, -3.7, 3.7, -3.7]}, "relaxation_volume_Å3": {"HSE06": 14.3, "DD-r²SCAN": 13.8, "r²SCAN": 13.6}, "relaxation_volume_with_the_Fermi_level_at_the_conduction_band_Å3": {"HSE06": 0.3, "DD-r²SCAN": -0.2, "r²SCAN": 0.5}, "slopes_of_the_formation_energy": {"meV_per_%_of_biaxial_strain": {"(0 0 1), (0 1 0), (1 0 0)": {"HSE06": -135, "DD-r²SCAN": -135, "r²SCAN": -125}}, "meV_per_%_of_strain_under_uniaxial_stress": {"[1 1 0], [1 0 -1], [0 1 1]": {"HSE06": -12, "DD-r²SCAN": -8, "r²SCAN": -7}, "[1 -1 0], [1 0 1], [0 1 -1]": {"HSE06": -97, "DD-r²SCAN": -102, "r²SCAN": -94}}}}], "levels": [{"transition": "(0/-3)", "notes": ["These charges' lowest forms are different centres, on unlike sites. So this level and its shifts hold only if the defect can move from one to the other."], "above_the_valence_band_eV": {"HSE06": 1.81, "DD-r²SCAN": 2.45, "r²SCAN": 0.98}, "growth_of_its_distance_from_the_valence_band_meV_per_GPa": {"HSE06": 19, "DD-r²SCAN": 19, "r²SCAN": 19}, "growth_of_its_distance_from_the_conduction_band_meV_per_GPa": {"HSE06": 10, "DD-r²SCAN": 10, "r²SCAN": 8}}], "agreement_of_the_methods": "Each of the defect's volumes and slopes has 3 methods. Of the 14 that aren't close to zero, they agree on every sign, and their range is a median 9% of the largest size. They agree on the order of the charges' volumes.", "series_in_HSE06": {"hydrostatic_pressure": {"volume_change_%": [-1.5, 0.0, 1.5], "pressure_GPa": [2.31, 0.0, -2.16], "band_gap_eV": [5.75, 5.685, 5.621], "charge_0": {"change_in_formation_energy_meV": [62, 0, -80], "mean_distance_from_an_empty_site_of_Y_to_its_neighbours_Å": [2.363, 2.393, 2.422]}, "charge_-3": {"change_in_formation_energy_meV": [194, 0, -203], "mean_distance_from_an_empty_site_of_Y_to_its_neighbours_Å": [2.603, 2.633, 2.663]}, "(0/-3)_between_different_centres_above_the_valence_band_eV": [1.854, 1.81, 1.769]}, "biaxial_strain_on_(0 0 1)_unless_another_is_named": {"strain_%": [-2.0, -1.0, 0.0, 1.0, 2.0], "stress_GPa": [-4.82, -2.34, 0.0, 2.22, 4.31], "volume_change_per_unit_strain": 1.02, "band_gap_eV": [5.732, 5.714, 5.685, 5.617, 5.537], "rise_of_the_valence_top_beyond_its_mean_slope_meV": [33, 13, 0, 23, 56], "charge_0": {"plane": ["(1 0 0)", "(1 0 0)", null, "(0 1 0)", "(0 1 0)"], "change_in_formation_energy_meV": [-74, -22, 0, -114, -265], "mean_distance_from_an_empty_site_of_Y_to_its_neighbours_Å": [2.382, 2.387, 2.393, 2.421, 2.45]}, "charge_-3": {"change_in_formation_energy_meV": [108, 79, 0, -217, -495], "mean_distance_from_an_empty_site_of_Y_to_its_neighbours_Å": [2.594, 2.613, 2.633, 2.654, 2.674]}, "(0/-3)_between_different_centres_above_the_valence_band_eV": [1.871, 1.844, 1.81, 1.776, 1.733]}, "uniaxial_stress_along_[1 1 0]_unless_another_is_named": {"strain_%": [-1.0, 0.0, 1.0], "stress_GPa": [-1.86, 0.0, 1.8], "volume_change_per_unit_strain": 0.41, "band_gap_eV": [5.696, 5.685, 5.658], "rise_of_the_valence_top_beyond_its_mean_slope_meV": [5, 0, 8], "charge_0": {"direction": ["[0 1 -1]", null, "[0 1 1]"], "change_in_formation_energy_meV": [-87, 0, -78], "mean_distance_from_an_empty_site_of_Y_to_its_neighbours_Å": [2.391, 2.393, 2.397]}, "charge_-3": {"direction": ["[1 1 0]", null, "[1 -1 0]"], "change_in_formation_energy_meV": [-12, 0, -127], "mean_distance_from_an_empty_site_of_Y_to_its_neighbours_Å": [2.627, 2.633, 2.643]}, "(0/-3)_between_different_centres_above_the_valence_band_eV": [1.835, 1.81, 1.794]}}, "run_times": ["HSE06 relaxation and search for lower states of the perfect supercell, in the DFT code (160 atoms): 39 s on one H200.", "HSE06 relaxation and search for lower states, in the DFT code, 2 runs (159 atoms): 39 to 48 s each on one H200.", "HSE06 relaxations and searches for lower states under strain of the perfect supercell, in the DFT code, 6 runs (160 atoms): 62 to 134 s each on one H200.", "HSE06 relaxations and searches for lower states under strain of the perfect supercell, in the DFT code, 2 runs (160 atoms): 76 to 123 s each on one H100.", "HSE06 relaxations and searches for lower states under strain, in the DFT code, 2 runs (159 atoms): 250 to 257 s each on one H200.", "DD-r²SCAN relaxation and search for lower states of the perfect supercell, in the DFT code (160 atoms): 51 s on one H200.", "DD-r²SCAN relaxation and search for lower states, in the DFT code, 2 runs (159 atoms): 57 to 70 s each on one H200.", "r²SCAN relaxation and search for lower states of the perfect supercell, in the DFT code (160 atoms): 117 s on 16 vCPUs (AMD EPYC).", "r²SCAN relaxation and search for lower states, in the DFT code, 2 runs (159 atoms): 218 to 348 s each on 16 vCPUs (AMD EPYC, Intel Xeon)."]}